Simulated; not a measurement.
{"property": "how strain changes a point defect's energies", "host": "monoclinic ZrO2", "formula": "ZrO2", "defect": "Ga on a site of Zr paired with N on a site of O", "symbol": "Ga_Zr–N_O", "method": "Plane-wave PAW DFT, in a supercell of 144 sites with one k-point away from Γ, Gaussian smearing of 0.01 eV and no symmetry, at 0 K and without vibrations, dispersion or spin–orbit coupling. Each charge starts from its own lowest site, structure and spin, which a search of many sites, rebonded shapes and random moves had found in r²SCAN and HSE06, without strain and with an older build. HSE06 relaxed the atoms to 0.005 eV/Å without strain, and to 0.01 at each strain of the series. DD-r²SCAN and r²SCAN each moved the atoms again, without strain. Each method has its own lattice and elastic constants, and its cutoff's middle is 510 eV in HSE06, 570 eV in DD-r²SCAN and 570 eV in r²SCAN. DD-r²SCAN is a dielectric-dependent global hybrid on r²SCAN, whose 20.6% of exact exchange is the inverse of r²SCAN's optical permittivity. Each relaxed cell was searched for lower electronic states, with an open shell's net spin held. A strained one starts from the unstrained structure and magnetic order, so another form may come lower under strain. Dipoles come from the stress less the perfect supercell's, averaged over the defect's own symmetry. Charged formation energies have Kumagai and Oba's correction, with r²SCAN's static permittivity and its slope in the strain. Their dipoles take the band edge's own slope, in place of the program's estimated offset.", "known_error": "Against measurements, and as a share of their mean size, HSE06 missed the volumes of 12 dopants in Si, Ge, GaAs and diamond by 20% on average, the pressure shifts of 16 levels in Si, Ge, GaAs and InP by 19%, and the traceless dipoles of 6 defects in Si and diamond by 26%, with every clear sign right. Most of those levels' shifts are largely the band's own. No other host was checked, and so no oxide or nitride.", "definitions": "Strain and stress are positive in tension. The conventional cell's a lies along x and its b in the plane of x and y, and tensors are listed as xx, yy, zz, yz, xz and xy. The elastic dipole is minus the formation energy's slope in the strain, with the atoms' chemical potentials fixed. The relaxation volume is that energy's slope in the pressure, where 1 Å³ is 6.24 meV/GPa. It's the crystal's change of volume at a fixed number of sites. An atom's listed neighbours are only its nearest, and may leave out bonds that are over about a tenth longer. A charged defect's values depend on where its electrons go, and have the Fermi level tied to the valence band's top unless they name the conduction band. Where a strain splits either edge, dipoles and slopes take its mean, while the series takes the highest valence state and the lowest conduction one. Under biaxial strain the crystal is a film on the named plane with a free face, and under uniaxial stress a bar along the named direction with free sides, both by linear elasticity. The values hold only for the printed form and its copies under the host's symmetry. Any form on an unlike site or along an unlike bond wasn't strained, though it can lie close in energy and have slopes of the other sign.", "notes": ["By the search it can also take the charge -2 and +6, at which it wasn't strained.", "All the methods share a supercell and k-point that needn't have the host's symmetry. Where an unpaired electron has nearly equal orbitals to choose from, that can pick one or turn the dipole."], "host_crystal": {"space_group": "P2_1/c", "a_b_c_Å": {"HSE06": [5.15, 5.197, 5.323], "DD-r²SCAN": [5.135, 5.199, 5.305], "r²SCAN": [5.153, 5.225, 5.33]}, "β_in_HSE06_degrees": 99.6, "volume_per_atom_Å3": {"HSE06": 11.71, "DD-r²SCAN": 11.65, "r²SCAN": 11.8}, "bulk_modulus_GPa": {"HSE06": 203, "DD-r²SCAN": 185, "r²SCAN": 176}, "elastic_constants_in_HSE06_GPa": {"C11": 344, "C12": 177, "C13": 107, "C15": 45, "C22": 393, "C23": 170, "C25": -6, "C33": 293, "C35": 1, "C44": 87, "C46": -10, "C55": 92, "C66": 130}, "band_gap_eV": {"HSE06": 5.3, "DD-r²SCAN": 6.02, "r²SCAN": 4.15}, "gap_under_pressure_meV_per_GPa": {"HSE06": -3.6, "DD-r²SCAN": 1.9, "r²SCAN": 0.8}, "dipole_to_add_per_unit_charge_for_the_conduction_band_in_HSE06_eV": [0.1, 3.7, -3.5, 0.0, -2.1, 0.0]}, "states": [{"charge": 4, "net_spin_μB": 0, "structure_in_HSE06": {"point_group_within_0.1_Å": "1", "in_words": "One Ga lies between the sites, with 4 O at 1.87 to 1.94 Å, 1 N at 2.06 Å and 1 O at 2.24 Å. One N lies between the sites, with 2 O at 1.21 to 1.24 Å and 1 Ga at 2.06 Å. A site of O, which in the perfect crystal has 3 neighbours at a mean 2.08 Å, is empty, with 2 Zr at 2.29 to 2.38 Å from its middle. A site of Zr, which in the perfect crystal has 7 neighbours at a mean 2.15 Å, is empty, with 2 O at 1.93 to 1.98 Å and 4 O at 2.21 to 2.29 Å from its middle. The host's other largest moves are O by 0.54 Å, O by 0.34 Å and O by 0.30 Å.", "nearest_atoms_Å": ["Ga 1.46 0.03 0.24", "N -0.39 -0.81 -0.17", "O -1.01 -1.41 0.69", "O -0.70 -0.99 -1.35", "O 1.12 1.35 1.52", "O 1.96 -1.34 -0.98", "O 1.52 -1.21 1.74", "O 1.46 1.38 -1.15", "O 3.54 0.77 -0.06", "Zr -2.70 2.63 0.65", "Zr -2.34 0.30 -2.28"]}, "Bader_charges_and_volumes_in_HSE06": "Ga +1.99 e and 7.0 Å³; N +0.54 e and 8.2 Å³; the perfect host's O -1.36 e and 12.7 Å³; the perfect host's Zr +2.73 e and 9.8 Å³", "elastic_dipole_eV": {"HSE06": [7.0, 15.8, 16.1, 0.9, 6.9, -3.9], "DD-r²SCAN": [3.6, 15.6, 10.6, 1.0, 7.7, -3.9], "r²SCAN": [4.6, 15.5, 10.6, 0.9, 7.1, -3.6]}, "relaxation_volume_Å3": {"HSE06": 8.8, "DD-r²SCAN": 4.7, "r²SCAN": 5.6}, "relaxation_volume_with_the_Fermi_level_at_the_conduction_band_Å3": {"HSE06": 6.5, "DD-r²SCAN": 5.9, "r²SCAN": 6.1}, "slopes_of_the_formation_energy": {"meV_per_%_of_biaxial_strain": {"(0 0 1)": {"HSE06": -47, "DD-r²SCAN": -57, "r²SCAN": -67}}, "meV_per_%_of_strain_under_uniaxial_stress": {"[1 0 0]": {"HSE06": 49, "DD-r²SCAN": 78, "r²SCAN": 65}}}}, {"charge": 3, "net_spin_μB": 1, "structure_in_HSE06": {"point_group_within_0.04_Å": "1", "in_words": "One Ga has 4 O at 1.86 to 1.97 Å and 1 N at 1.93 Å, and lies 0.84 Å from a site of Zr, which in the perfect crystal has 7 neighbours at a mean 2.15 Å. One N lies between the sites, with 2 O at 1.29 to 1.34 Å and 1 Ga at 1.93 Å. A site of O, which in the perfect crystal has 3 neighbours at a mean 2.08 Å, is empty, with 2 Zr at 2.27 to 2.33 Å and 1 Ga at 2.72 Å from its middle. The host's other largest moves are O by 0.49 Å and O by 0.31 Å. The largest moments, in μB, are 0.46 on N, 0.24 on O and 0.13 on O.", "nearest_atoms_Å": ["Ga 1.43 -0.07 0.27", "N -0.32 -0.77 -0.15", "O -0.74 -1.61 0.73", "O -0.42 -1.18 -1.42", "O 1.41 1.26 1.57", "O 2.23 -1.37 -0.88", "O 1.77 1.29 -1.05", "O 1.75 -1.29 1.78", "O -3.13 1.30 -0.94", "Zr -2.40 2.52 0.70", "Zr -1.98 0.15 -2.18"]}, "Bader_charges_and_volumes_in_HSE06": "Ga +1.98 e and 7.5 Å³; N +0.15 e and 9.7 Å³", "elastic_dipole_eV": {"HSE06": [7.6, 8.7, 9.3, 1.9, 4.4, -0.1], "DD-r²SCAN": [5.5, 8.6, 5.8, 1.9, 4.9, 0.0], "r²SCAN": [6.0, 8.6, 6.0, 1.8, 4.4, 0.0]}, "relaxation_volume_Å3": {"HSE06": 6.1, "DD-r²SCAN": 3.7, "r²SCAN": 4.4}, "relaxation_volume_with_the_Fermi_level_at_the_conduction_band_Å3": {"HSE06": 4.4, "DD-r²SCAN": 4.6, "r²SCAN": 4.8}, "slopes_of_the_formation_energy": {"meV_per_%_of_biaxial_strain": {"(0 0 1)": {"HSE06": -56, "DD-r²SCAN": -65, "r²SCAN": -70}}, "meV_per_%_of_strain_under_uniaxial_stress": {"[1 0 0]": {"HSE06": -6, "DD-r²SCAN": 11, "r²SCAN": 4}}}}, {"charge": 2, "net_spin_μB": 0, "structure_in_HSE06": {"point_group_within_0.1_Å": "1", "in_words": "One Ga has 4 O at 1.88 to 1.99 Å and 1 N at 1.90 Å, and lies 0.67 Å from a site of Zr, which in the perfect crystal has 7 neighbours at a mean 2.15 Å. One N lies between the sites, with 2 O at 1.40 to 1.42 Å and 1 Ga at 1.90 Å. A site of O, which in the perfect crystal has 3 neighbours at a mean 2.08 Å, is empty, with 2 Zr at 2.23 to 2.25 Å and 1 Ga at 2.57 Å from its middle. The host's other largest moves are O by 0.40 Å and O by 0.34 Å.", "nearest_atoms_Å": ["Ga 1.38 -0.15 0.29", "N -0.39 -0.64 -0.20", "O -0.69 -1.61 0.75", "O -0.24 -1.24 -1.48", "O 1.52 1.19 1.60", "O 2.33 -1.41 -0.82", "O 1.89 1.24 -1.01", "O 1.85 -1.34 1.80", "Zr -1.79 0.04 -2.04", "Zr -2.28 2.44 0.72"]}, "Bader_charges_and_volumes_in_HSE06": "Ga +1.96 e and 7.7 Å³; N -0.21 e and 10.4 Å³", "elastic_dipole_eV": {"HSE06": [6.3, 2.3, 1.0, 3.3, 1.3, 0.5], "DD-r²SCAN": [5.3, 1.8, -0.9, 3.3, 1.5, 0.7], "r²SCAN": [5.8, 2.4, -0.3, 3.1, 1.5, 0.6]}, "relaxation_volume_Å3": {"HSE06": 2.4, "DD-r²SCAN": 1.2, "r²SCAN": 1.8}, "relaxation_volume_with_the_Fermi_level_at_the_conduction_band_Å3": {"HSE06": 1.2, "DD-r²SCAN": 1.8, "r²SCAN": 2.0}, "slopes_of_the_formation_energy": {"meV_per_%_of_biaxial_strain": {"(0 0 1)": {"HSE06": -72, "DD-r²SCAN": -75, "r²SCAN": -79}}, "meV_per_%_of_strain_under_uniaxial_stress": {"[1 0 0]": {"HSE06": -45, "DD-r²SCAN": -37, "r²SCAN": -39}}}}], "levels": [{"transition": "(+4/+3)", "above_the_valence_band_eV": {"HSE06": 0.87, "DD-r²SCAN": 1.09, "r²SCAN": 0.16}, "growth_of_its_distance_from_the_valence_band_meV_per_GPa": {"HSE06": -17, "DD-r²SCAN": -6, "r²SCAN": -7}, "growth_of_its_distance_from_the_conduction_band_meV_per_GPa": {"HSE06": 13, "DD-r²SCAN": 8, "r²SCAN": 8}}, {"transition": "(+3/+2)", "above_the_valence_band_eV": {"HSE06": 1.5, "DD-r²SCAN": 1.85, "r²SCAN": 0.75}, "growth_of_its_distance_from_the_valence_band_meV_per_GPa": {"HSE06": -23, "DD-r²SCAN": -16, "r²SCAN": -16}, "growth_of_its_distance_from_the_conduction_band_meV_per_GPa": {"HSE06": 19, "DD-r²SCAN": 18, "r²SCAN": 17}}], "agreement_of_the_methods": "Each of the defect's volumes and slopes has 3 methods. Of the 16 that aren't close to zero, they differ on the sign of 1 (the uniaxial slope for the charge +3 on [1 0 0]), and their range is a median 34% of the largest size. They agree on the order of the charges' volumes.", "series_in_HSE06": {"hydrostatic_pressure": {"volume_change_%": [-1.5, 0.0, 1.5], "pressure_GPa": [2.91, 0.0, -3.05], "band_gap_eV": [5.294, 5.296, 5.311], "charge_+4": {"change_in_formation_energy_meV": [129, 0, -197], "the_same_at_the_conduction_band_meV": [121, 0, -138], "mean_distance_from_Ga_to_its_4_nearest_O_Å": [1.909, 1.913, 1.915], "mean_distance_from_N_to_its_2_nearest_O_Å": [1.228, 1.229, 1.228]}, "charge_+3": {"change_in_formation_energy_meV": [96, 0, -140], "the_same_at_the_conduction_band_meV": [90, 0, -96], "mean_distance_from_Ga_to_its_4_nearest_O_Å": [1.909, 1.917, 1.926], "mean_distance_from_N_to_its_2_nearest_O_Å": [1.311, 1.312, 1.313]}, "charge_+2": {"change_in_formation_energy_meV": [39, 0, -59], "the_same_at_the_conduction_band_meV": [35, 0, -29], "mean_distance_from_Ga_to_its_4_nearest_O_Å": [1.933, 1.943, 1.952], "mean_distance_from_N_to_its_2_nearest_O_Å": [1.407, 1.409, 1.411]}, "(+4/+3)_above_the_valence_band_eV": [0.839, 0.872, 0.929], "(+3/+2)_above_the_valence_band_eV": [1.439, 1.496, 1.577]}, "biaxial_strain_on_(0 0 1)": {"strain_%": [-2.0, -1.0, 0.0, 1.0, 2.0], "stress_GPa": [-8.19, -4.09, 0.0, 3.97, 7.74], "volume_change_per_unit_strain": 1.05, "band_gap_eV": [5.553, 5.396, 5.296, 5.226, 5.17], "rise_of_the_valence_top_beyond_its_mean_slope_meV": [-42, -12, 0, -10, -36], "charge_+4": {"change_in_formation_energy_meV": [-98, -11, 0, -79, -236], "the_same_at_the_conduction_band_meV": [929, 388, 0, -360, -740], "mean_distance_from_Ga_to_its_4_nearest_O_Å": [1.912, 1.913, 1.913, 1.913, 1.912], "mean_distance_from_N_to_its_2_nearest_O_Å": [1.229, 1.229, 1.229, 1.229, 1.228]}, "charge_+3": {"change_in_formation_energy_meV": [-37, 14, 0, -86, -231], "the_same_at_the_conduction_band_meV": [734, 313, 0, -296, -609], "mean_distance_from_Ga_to_its_4_nearest_O_Å": [1.912, 1.915, 1.917, 1.921, 1.924], "mean_distance_from_N_to_its_2_nearest_O_Å": [1.312, 1.312, 1.312, 1.313, 1.313]}, "charge_+2": {"change_in_formation_energy_meV": [46, 43, 0, -93, -228], "the_same_at_the_conduction_band_meV": [560, 243, 0, -233, -480], "mean_distance_from_Ga_to_its_4_nearest_O_Å": [1.936, 1.939, 1.943, 1.946, 1.95], "mean_distance_from_N_to_its_2_nearest_O_Å": [1.407, 1.408, 1.409, 1.41, 1.411]}, "(+4/+3)_above_the_valence_band_eV": [0.934, 0.897, 0.872, 0.866, 0.877], "(+3/+2)_above_the_valence_band_eV": [1.579, 1.525, 1.496, 1.489, 1.499]}, "uniaxial_stress_along_[1 0 0]": {"strain_%": [-1.0, 0.0, 1.0], "stress_GPa": [-2.3, 0.0, 2.43], "volume_change_per_unit_strain": 0.47, "band_gap_eV": [5.296, 5.296, 5.285], "charge_+4": {"change_in_formation_energy_meV": [-64, 0, 40], "the_same_at_the_conduction_band_meV": [-64, 0, -5], "mean_distance_from_Ga_to_its_4_nearest_O_Å": [1.92, 1.913, 1.904], "mean_distance_from_N_to_its_2_nearest_O_Å": [1.23, 1.229, 1.227]}, "charge_+3": {"change_in_formation_energy_meV": [-1, 0, -19], "the_same_at_the_conduction_band_meV": [-2, 0, -52], "mean_distance_from_Ga_to_its_4_nearest_O_Å": [1.918, 1.917, 1.917], "mean_distance_from_N_to_its_2_nearest_O_Å": [1.313, 1.312, 1.312]}, "charge_+2": {"change_in_formation_energy_meV": [44, 0, -53], "the_same_at_the_conduction_band_meV": [44, 0, -75], "mean_distance_from_Ga_to_its_4_nearest_O_Å": [1.943, 1.943, 1.943], "mean_distance_from_N_to_its_2_nearest_O_Å": [1.409, 1.409, 1.408]}, "(+4/+3)_above_the_valence_band_eV": [0.934, 0.872, 0.814], "(+3/+2)_above_the_valence_band_eV": [1.541, 1.496, 1.462]}}, "run_times": ["HSE06 relaxation and search for lower states of the perfect supercell, in the DFT code (144 atoms): 37 s on one H200.", "HSE06 relaxation and search for lower states, in the DFT code, 3 runs (144 atoms): 34 to 41 s each on one H100.", "HSE06 relaxations and searches for lower states under strain of the perfect supercell, in the DFT code, 2 runs (144 atoms): 54 to 107 s each on one H100.", "HSE06 relaxations and searches for lower states under strain of the perfect supercell, in the DFT code (144 atoms): 51 s on one H200.", "HSE06 relaxations and searches for lower states under strain, in the DFT code, 3 runs (144 atoms): 205 to 261 s each on one H100.", "DD-r²SCAN relaxation and search for lower states of the perfect supercell, in the DFT code (144 atoms): 49 s on one H200.", "DD-r²SCAN relaxation and search for lower states, in the DFT code, 3 runs (144 atoms): 47 to 60 s each on one H100.", "r²SCAN relaxation and search for lower states of the perfect supercell, in the DFT code (144 atoms): 147 s on 8 vCPUs (AMD EPYC).", "r²SCAN relaxation and search for lower states, in the DFT code, 3 runs (144 atoms): 235 to 424 s each on 8 vCPUs (AMD EPYC 9755)."]}